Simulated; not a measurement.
{"material": "I4/mmm In(101) on Pnma LaInO₃(110)", "family": "metals on semiconductors and insulators", "design": {"substrate": "LaInO3", "film": "In", "fit": 1}, "method": "One abrupt interface between two stoichiometric slabs in vacuum, at 0 K, with the film strained to the substrate. Each crystal was relaxed beforehand in r²SCAN+rVV10 in VASP. The learned potential PET-MAD ranked its faces and endings, and with D3 chose the arrangement, and but for a ferromagnet set the film's thinning and inner displacements and each slab's far face, which DFT holds as they are. r²SCAN+rVV10 in our DFT code (PAW, 480 eV, dipole correction) relaxed up to 6 Å on each side of the interface, and the same atoms of each slab alone, for up to three pairs of endings. The values are those of the pair with the highest work of separation less what its two cuts cost in the potential. Band edges are those of the unstrained bulk crystals in HSE06, plus any spin–orbit shift from r²SCAN in VASP, lined up by the atoms' potentials in each slab's middle, and followed to the interface along any field there.", "check_against_measurements": {"summary": "The barriers were compared with published measurements on 249 pairs, whatever face was measured and with a pair's two barriers related by its measured gap, and were 0.45 eV off for electrons and 0.53 for holes (root mean square), with the largest misses on wide gaps. Their differences between two substrates under one metal beat predicting none, though for electrons only narrowly without the gaps of over 5 eV, but those between two metals on one substrate didn't: they were 0.44 eV off against 0.38, though 70% of those measured at 0.2 eV or more had the right sign. The works were compared with those of 62 pairs, mostly from liquid drops on ceramics or glass and then raised by 28% (the median by which the solid metals' calculated surface energies exceed their liquids' measured surface tensions), and were 0.76 J/m² too high on average, most of all on nitrides, SiC and diamond, and their differences were worse than predicting none (1.04 against 0.54 J/m²). The dipole is unchecked. Where two metals' barriers were calculated to differ by 0.65 eV or more, the measured difference was typically a third of that, so a ranking of metals is the calculation's, and may not hold in real contacts. The 25 electron barriers that were calculated at 0.6 eV or less, with 1.5 eV or more for holes, were 0.5 eV too low on average. About a fifth of the library was added after this comparison: most of its magnets, ordered alloys and semimetals, every crystal of over 24 atoms, and those with Pr, Nd or a noble gas. Eleven electron barriers with those metals, seven of them Cr's, were then 0.77 eV off, or 0.43 without Cr on BN, which was 2.2 eV too low. Three more were stopped unfinished.", "properties": {"electron barrier": {"bar": "missed, with an error in a change of substrate of 0.63 eV, against a bar of 0.40 and 1.31 for predicting no change", "least_change_taken_as_resolved": "0.65 eV"}, "hole barrier": {"bar": "missed, with an error in a change of substrate of 0.80 eV, against a bar of 0.40 and 1.71 for predicting no change", "least_change_taken_as_resolved": "0.8 eV"}}, "failed": {"a barrier's change between two metals on one substrate": "an error of 0.44 eV, against a bar of 0.40 and 0.38 for predicting no change", "work of separation": "an error in a change of 1.04 J/m², against a bar of 0.45 and 0.54 for predicting no change"}}, "warnings": ["Nothing tests whether the two crystals would react, or whether this interface could be grown. Other faces, endings or oxygen contents can give very different values."], "caution": "Some of these results are doubtful; see the notes after them.", "substrate": {"formula": "LaInO3", "space_group": "Pnma", "face": "(110)", "cells_in_the_ending": 1, "outer_planes_before_relaxing": "La, O₂ at 0.4 Å, O at 0.8 Å, In₂ at 1.5 Å", "hse06_gap_eV": 4.35, "spin_orbit_coupling_included": true, "bare_ionisation_energy_eV": 5.91, "bare_electron_affinity_eV": 1.56}, "film": {"formula": "In", "space_group": "I4/mmm", "face": "(101)", "cells_in_the_ending": 1, "outer_planes_before_relaxing": "In, In at 2.7 Å", "bare_work_function_eV": 3.99}, "fit": "6 cells of In(101) on 1 of LaInO₃(110), with [1-3-1] along [001], in 58.1 Å² and 110 atoms; the film is strained by +1.8% and −0.3% in the plane and −1.1% along its normal", "values": {"electron_barrier_eV": 1.39, "hole_barrier_eV": 2.96, "work_of_separation_J_per_m2": 1.01, "shortest_distance_across_A": 2.18, "interface_dipole_eV": 1.03}, "standard_errors": {}, "definitions": {"electron_barrier_eV": "The substrate's conduction edge less the Fermi level.", "hole_barrier_eV": "The Fermi level less the substrate's valence edge.", "work_of_separation_J_per_m2": "The energy to part the interface into two relaxed slabs, with the film still strained.", "shortest_distance_across_A": "The shortest distance between an atom of the substrate and one of the film.", "interface_dipole_eV": "How far joining raises the film's levels against the substrate's, from where a common vacuum level puts them."}, "search": ["the learned potential PET-MAD, with D3's dispersion, relaxed 64 placings of 2 pairs of endings, and has a work of separation of 1.01 J/m² for this one", "LaInO₃ ends, before relaxing and in one cell of its face, in La, O₂ at 0.4 Å, O at 0.8 Å, In₂ at 1.5 Å"], "other_endings": ["in the same DFT with LaInO₃ ending in O₂, LaO at 0.6 Å, In₂ at 1.4 Å, LaO at 2.2 Å, which ranks 0.07 J/m² behind: electron barrier 1.10 eV, hole barrier 3.25 eV, dipole +0.32 eV and work of separation 0.96 J/m²"], "bonding": "shortest distance across 2.18 Å (In–O, the film's atom first); contacts within 1.17 times their covalent radii and 0.7 Å of both atoms' shortest: In–O 6.9 per nm² at 2.18–2.34 Å, In–In 1.7 per nm² at 2.86 Å, In–La 3.4 per nm² at 3.67–4.03 Å", "structure": {"cell_A": [[5.723, 0.0, 0.0], [0.0, 10.147, 0.0], [0.0, 0.0, 44.8]], "symbols": "La O O O In In O La O O O O La O In In O La O O O O La O In In O La O O O O La O In In O La O O O O La O In In O La O O O O La O In In O La O O O O La O In In O La O O O O La O In In O O O La In In In In In In In In In In In In In In In In In In In In In In In In In In In In In In", "substrate_atoms": 80, "positions_from_the_learned_potential_A": [[5.61, 0.5, 6.58], [0.74, 8.51, 6.75], [3.37, 0.25, 6.86], [4.89, 2.65, 7.19], [2.99, 2.07, 7.92], [0.01, 7.11, 7.96], [1.12, 0.95, 8.49], [2.65, 9.03, 8.72], [2.22, 3.76, 8.8], [4.75, 5.68, 9.0], [1.71, 6.88, 9.17], [4.95, 8.64, 9.25], [5.67, 3.45, 9.24], [3.94, 1.29, 9.65], [5.69, 0.26, 10.29], [2.88, 5.36, 10.09], [1.72, 9.36, 10.89], [0.08, 7.17, 11.2], [0.63, 2.09, 11.22], [4.0, 3.94, 11.33], [1.17, 5.04, 11.45], [3.5, 6.85, 11.62], [2.93, 1.81, 11.71], [4.6, 9.77, 12.0], [2.86, 8.69, 12.61], [0.0, 3.62, 12.61], [1.12, 7.6, 13.27], [2.77, 5.47, 13.55], [2.21, 0.37, 13.59], [4.6, 2.17, 13.77], [1.74, 3.33, 13.85], [5.07, 5.13, 14.03], [5.63, 0.03, 14.07], [3.98, 8.05, 14.35], [0.0, 6.96, 15.02], [2.86, 1.88, 15.02], [1.74, 5.86, 15.68], [0.09, 3.74, 15.96], [0.65, 8.78, 16.0], [3.98, 0.43, 16.18], [1.12, 1.59, 16.26], [3.52, 3.39, 16.44], [2.95, 8.44, 16.48], [4.6, 6.31, 16.76], [2.86, 5.22, 17.42], [0.0, 0.14, 17.42], [1.12, 4.12, 18.09], [2.77, 2.0, 18.37], [2.21, 7.04, 18.41], [4.6, 8.84, 18.59], [1.74, 10.0, 18.67], [5.07, 1.65, 18.85], [5.63, 6.7, 18.89], [3.98, 4.57, 19.17], [0.0, 3.48, 19.83], [2.86, 8.55, 19.83], [1.73, 2.37, 20.5], [0.1, 0.26, 20.74], [0.64, 5.29, 20.81], [4.03, 7.15, 21.03], [1.11, 8.27, 21.09], [3.52, 10.06, 21.23], [2.96, 4.99, 21.32], [4.62, 2.76, 21.56], [2.87, 1.73, 22.2], [0.03, 6.77, 22.31], [1.17, 0.61, 22.89], [2.81, 8.63, 23.11], [2.23, 3.47, 23.34], [4.56, 5.27, 23.27], [1.94, 6.45, 23.19], [5.11, 8.21, 23.85], [5.61, 3.18, 23.71], [4.1, 0.99, 23.91], [0.12, 10.06, 24.63], [2.86, 5.14, 24.65], [2.05, 9.36, 25.27], [0.66, 1.74, 25.66], [4.08, 3.51, 25.55], [2.94, 1.52, 25.82], [1.82, 2.73, 38.22], [0.88, 1.03, 35.53], [5.67, 2.69, 32.94], [2.26, 3.19, 29.49], [4.47, 4.42, 27.51], [1.82, 9.49, 38.22], [0.88, 7.79, 35.53], [5.67, 9.46, 32.94], [1.68, 9.81, 30.01], [4.61, 9.3, 27.92], [4.68, 1.04, 38.22], [3.75, 9.48, 35.53], [2.81, 1.0, 32.94], [4.47, 1.05, 30.48], [0.17, 1.83, 27.87], [1.82, 6.11, 38.22], [0.88, 4.41, 35.53], [5.67, 6.08, 32.94], [1.97, 6.33, 30.17], [4.87, 7.11, 25.9], [4.68, 7.8, 38.22], [3.75, 6.1, 35.53], [2.81, 7.77, 32.94], [4.78, 7.61, 30.33], [1.84, 8.41, 27.22], [4.68, 4.42, 38.22], [3.75, 2.72, 35.53], [2.81, 4.38, 32.94], [5.08, 4.34, 30.46], [1.53, 5.47, 27.18]], "relaxed_positions_A": [[5.61, 0.5, 6.58], [0.74, 8.51, 6.75], [3.37, 0.25, 6.86], [4.89, 2.65, 7.19], [2.99, 2.07, 7.92], [0.01, 7.11, 7.96], [1.12, 0.95, 8.49], [2.65, 9.03, 8.72], [2.22, 3.76, 8.8], [4.75, 5.68, 9.0], [1.71, 6.88, 9.17], [4.95, 8.64, 9.25], [5.67, 3.45, 9.24], [3.94, 1.29, 9.65], [5.69, 0.26, 10.29], [2.88, 5.36, 10.09], [1.72, 9.36, 10.89], [0.08, 7.17, 11.2], [0.63, 2.09, 11.22], [4.0, 3.94, 11.33], [1.17, 5.04, 11.45], [3.5, 6.85, 11.62], [2.93, 1.81, 11.71], [4.6, 9.77, 12.0], [2.86, 8.69, 12.61], [0.0, 3.62, 12.61], [1.12, 7.6, 13.27], [2.77, 5.47, 13.55], [2.21, 0.37, 13.59], [4.6, 2.17, 13.77], [1.74, 3.33, 13.85], [5.07, 5.13, 14.03], [5.63, 0.03, 14.07], [3.98, 8.05, 14.35], [0.0, 6.96, 15.02], [2.86, 1.88, 15.02], [1.74, 5.86, 15.68], [0.09, 3.74, 15.96], [0.65, 8.78, 16.0], [3.98, 0.43, 16.18], [1.12, 1.59, 16.26], [3.52, 3.39, 16.44], [2.95, 8.44, 16.48], [4.6, 6.31, 16.76], [2.86, 5.22, 17.42], [0.0, 0.14, 17.42], [1.12, 4.12, 18.09], [2.77, 2.0, 18.37], [2.21, 7.04, 18.41], [4.6, 8.84, 18.59], [1.74, 10.0, 18.67], [5.07, 1.65, 18.85], [5.63, 6.7, 18.89], [3.98, 4.57, 19.17], [0.0, 3.48, 19.83], [2.86, 8.55, 19.83], [1.73, 2.37, 20.5], [0.1, 0.25, 20.75], [0.63, 5.28, 20.81], [4.03, 7.15, 21.02], [1.1, 8.26, 21.08], [3.52, 10.05, 21.24], [2.95, 4.98, 21.32], [4.61, 2.77, 21.56], [2.87, 1.72, 22.2], [0.02, 6.77, 22.32], [1.17, 0.6, 22.88], [2.8, 8.63, 23.12], [2.22, 3.45, 23.35], [4.56, 5.28, 23.29], [1.94, 6.45, 23.17], [5.1, 8.21, 23.88], [5.6, 3.18, 23.7], [4.09, 0.98, 23.92], [0.13, 10.06, 24.62], [2.84, 5.14, 24.64], [2.03, 9.35, 25.3], [0.64, 1.73, 25.67], [4.1, 3.53, 25.55], [2.93, 1.54, 25.82], [1.58, 2.63, 38.37], [0.65, 0.94, 35.68], [5.44, 2.6, 33.09], [2.36, 3.3, 29.41], [4.58, 4.43, 27.47], [1.58, 9.4, 38.37], [0.65, 7.7, 35.68], [5.44, 9.36, 33.09], [1.55, 9.87, 30.08], [4.6, 9.3, 28.05], [4.45, 0.94, 38.37], [3.51, 9.39, 35.68], [2.57, 0.91, 33.09], [4.31, 1.08, 30.58], [0.16, 1.82, 27.91], [1.58, 6.02, 38.37], [0.65, 4.32, 35.68], [5.44, 5.98, 33.09], [2.1, 6.3, 30.31], [4.9, 7.15, 25.96], [4.45, 7.71, 38.37], [3.51, 6.01, 35.68], [2.57, 7.67, 33.09], [4.94, 7.53, 30.43], [1.84, 8.44, 27.29], [4.45, 4.33, 38.37], [3.51, 2.63, 35.68], [2.57, 4.29, 33.09], [5.19, 4.28, 30.52], [1.63, 5.53, 27.2]], "largest_force_eV_per_A": 0.066}, "notes_on_the_results": {"known_limit": "An outer plane is only partly filled on LaInO₃(110) (which keeps O₂ of a plane of LaO₄). Such a face's bare levels may be far from a real surface's, and so may the line-up where the crystals hardly bond. Against measurements of liquid metals on crystals with a gap, this method's works of separation did worse than predicting no change. They are those of ideal, clean faces, and can be many times the measured ones, above all on diamond, SiC and nitrides. Where a line on other endings gives only their values, their warnings weren't printed. Such an ending may have a field, charge in its bands, next to no gap or rearranged atoms, as about half of those in a test of junctions did. ", "warnings": ["The interface has rearranged, moving an atom of In in In by 2.5 Å. The work includes that, and another search could end elsewhere."]}, "run_times": ["structure search with the learned potential PET-MAD and D3 (110 atoms): 302 s on 16 vCPUs (AMD EPYC).", "r²SCAN+rVV10 potentials and edges of a bulk crystal in our DFT code (20 atoms): 13 s on 16 vCPUs (AMD EPYC).", "HSE06 band edges of a bulk crystal in our DFT code (20 atoms): 16 s on 60 vCPUs (AMD EPYC).", "r²SCAN+rVV10 relaxation of a slab in our DFT code, 5 runs (30 to 110 atoms): 26 to 2,151 s each on 16 vCPUs (AMD EPYC, Intel Xeon).", "r²SCAN+rVV10 single point of a slab in our DFT code, 5 runs (30 to 110 atoms): 20 to 255 s each on 16 vCPUs (AMD EPYC)."]}